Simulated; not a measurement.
{"property": "nucleation of a metal on a surface: a small cluster, flat against heaped", "metal": "Ti", "atoms": 2, "substrate": "Ru(0001)", "series": ["Ti clusters on Ru(0001), by the number of atoms", "Clusters of 2 atoms on Ru(0001), by the metal", "Clusters of 2 Ti atoms, by the substrate"], "slab": "The slab was cut from the bulk crystal, and its lowest 32 atoms are held. Its cell has 64 atoms.", "method": "Plane-wave PAW DFT, with a dipole correction, a 3×3 k-mesh and 0.15 eV of Gaussian smearing, from which the energies are extrapolated to none. r²SCAN+rVV10 (cutoff 450 eV) chose the structures. RPBE (420 eV) and PBEsol (420 eV) relaxed those again wherever they give a value, with no wider search. Each of these has its own lattice constant, with r²SCAN+rVV10's c/a. In the DFT code each final energy had a search for lower electronic states with collinear spins, which doesn't try every magnetic order. There is no spin–orbit, zero-point or thermal term, and no vibrations were calculated. The free atom is in each method's lowest state, which needn't be the real atom's.", "search": "The learned potentials PET-MAD-S v1.6.0 and PET-OMat-S v1.0.0 (with D3) relaxed 200 random, grown and altered starts, and any that split or came within 4.3 Å of its periodic image was dropped. r²SCAN+rVV10 at 450 eV on a 2×2 k-mesh shifted off Γ began to relax 2 of their low structures, and went on with 1, of which 1 had the full settings. A potential also chose some of the relaxations' steps, but every structure here ends on DFT's own forces (at most 0.06 eV/Å, or 0.08 in the other relaxed methods).", "definitions": "A cluster is heaped if an atom sits on top of others, or stands over 1.2 Å above one and clearly further from the slab, so an upright one counts. Any other is called flat, and can be tilted, puckered or even three-dimensional. Either may be a saddle. One under which a bond of the slab has parted counts apart, as reacted. Reactions, alloying and defects weren't searched for. But for their difference, the energies are of the lower of flat and heaped, and a positive binding is a gain.", "known_errors": "This method missed our own marks against measurements. In r²SCAN+rVV10, dimers' binding on metals had a median error of 47% (0.09 eV; always guessing the measured median gives 34%), too strong in 6 of 14, with the right sign in 10 of 11 changes over 0.1 eV. Lone atoms' binding, nearly all on metals, had a median error of 26% (0.53 eV; always guessing the measured median gives 15%), too strong in 21 of 26, with the right sign in 48 of 62 changes over 0.1 eV. Whether the flat cluster of six is the lower gave the observed wetting in 50 of 59 pairs, and wrongly said 'wets' in 9 and 'does not wet' in 0, while guessing that metals alone are wetted gets 50. No nitride, silica or passivated face was among these. A search of twice the effort from another seed, on 25 random pairs of this sort, ended over 0.1 eV lower for 8 of 129 structures and as much higher for 1 (by at most 1.2 eV, or 11% of that one's binding against free atoms). It found 6 forms that the first hadn't, and missed 3. With a denser mesh (and a metal one layer thicker) or a wider sheet, the binding per atom of 12 clusters of four against free atoms moved by at most 0.09 eV (2%). Heaped less flat moved by at most 0.11 eV (10% of its mean size), but for one case whose new search missed the lowest heap, by 2.0 eV.", "energies_eV": {"binding per atom, against lone adatoms": {"r²SCAN+rVV10": -0.07, "RPBE": -0.05, "PBEsol": -0.07}, "binding of the last atom, against a lone adatom": {"r²SCAN+rVV10": -0.14, "RPBE": -0.1, "PBEsol": -0.13}, "energy per atom over the bulk metal": {"r²SCAN+rVV10": -0.93, "RPBE": -0.75, "PBEsol": -0.85}, "binding per atom, against free atoms": {"r²SCAN+rVV10": 5.81, "RPBE": 5.56, "PBEsol": 6.67}}, "agreement_on_the_sign": {"binding per atom, against lone adatoms": "all 3 methods agree"}, "forms_not_found": {"heaped": "The potentials' search gave no heaped structure, so DFT tried none."}, "structures_in_r²SCAN+rVV10": {"surface_cell_ang": [[10.79, 0.0], [5.39, 9.34]], "flat": {"shape": "a line", "raised_atoms": 0, "distances_between_neighbours_ang": [3.23], "each_atom's_nearest_in_the_slab_ang": ["Ru 2.27, Ru 2.38, Ru 2.45", "Ru 2.27, Ru 2.38, Ru 2.46"], "heights_over_the_clean_slab's_highest_atom_but_H_ang": [1.8, 1.8], "largest_move_of_a_slab_atom_but_H_ang": 0.16, "bader_charge_e": 2.12, "atoms'_Hirshfeld_moments_muB": [0.0, 0.0], "moment_of_the_cell_muB": 0.0, "work_function_eV": 3.77, "binding_within_the_cluster_lifted_off_and_frozen_eV": 1.05, "binding_of_that_frozen_cluster_to_the_slab_eV": 10.57, "distance_to_its_periodic_image_ang": 7.6, "atoms_from_its_middle_ang": ["Ti 0.81 -1.40 0.00", "Ti -0.81 1.40 0.00"], "nearest_slab_atoms_ang": ["Ru -0.64 2.83 -1.75", "Ru 2.14 -1.97 -1.75", "Ru -0.72 -1.98 -1.73", "Ru -2.07 0.36 -1.73", "Ru 0.73 0.42 -1.64", "Ru -3.35 2.75 -1.78", "Ru 0.70 -4.27 -1.78"]}}, "lone_adatom": {"binding_against_the_free_atom_eV": {"r²SCAN+rVV10": 5.88, "RPBE": 5.61, "PBEsol": 6.74}, "in_r²SCAN+rVV10": {"each_atom's_nearest_in_the_slab_ang": ["Ru 2.37, Ru 2.37, Ru 2.37"], "heights_over_the_clean_slab's_highest_atom_but_H_ang": [1.76], "largest_move_of_a_slab_atom_but_H_ang": 0.1, "bader_charge_e": 1.12, "atoms'_Hirshfeld_moments_muB": [0.0], "moment_of_the_cell_muB": 0.0, "work_function_eV": 4.33}}, "free_atom's_unpaired_electrons": {"r²SCAN+rVV10": 4.0, "RPBE": 3.7, "PBEsol": 4.0}, "bulk_metal_cohesive_energy_eV": {"r²SCAN+rVV10": 4.87, "RPBE": 4.81, "PBEsol": 5.82}, "clean_slab_in_r²SCAN+rVV10": {"work_function_eV": 5.15}, "run_times": ["search for a cluster's structures on the learned potential PET-MAD-S v1.6.0, 2 runs (65 to 66 atoms): 100 to 585 s each on 8 vCPUs (AMD EPYC, Intel Xeon).", "search for a cluster's structures on the learned potential PET-OMat-S v1.0.0, 2 runs (65 to 66 atoms): 68 to 179 s each on 8 vCPUs (Intel Xeon).", "r²SCAN+rVV10 points of a first look at a cluster (first steps chosen on PET-MAD-S v1.6.0, corrected to them), in the DFT code, 3 runs (65 to 66 atoms): 225 to 382 s each on 8 vCPUs (AMD EPYC, Intel Xeon).", "r²SCAN+rVV10 points of a first look at a cluster (first steps chosen on PET-OMat-S v1.0.0, corrected to them), in the DFT code, 3 runs (65 to 66 atoms): 321 to 378 s each on 8 vCPUs (AMD EPYC).", "r²SCAN+rVV10 points that relax a cluster, with the search for lower states (first steps chosen on PET-MAD-S v1.6.0, corrected to them), in the DFT code, 2 runs (65 to 66 atoms): 1,067 to 1,364 s each on 16 vCPUs (AMD EPYC).", "RPBE points that relax a cluster, with the search for lower states (first steps chosen on PET-MAD-S v1.6.0, corrected to them), in the DFT code, 2 runs (65 to 66 atoms): 349 to 380 s each on 16 vCPUs (AMD EPYC).", "PBEsol points that relax a cluster, with the search for lower states (first steps chosen on PET-MAD-S v1.6.0, corrected to them), in the DFT code, 2 runs (65 to 66 atoms): 277 to 354 s each on 16 vCPUs (AMD EPYC).", "r²SCAN+rVV10 single points of a cluster lifted off its slab, with the search for lower states, in the DFT code (2 atoms): 178 s on 8 vCPUs (AMD EPYC).", "r²SCAN+rVV10 relaxation of a bulk metal in the DFT code, 2 runs (2 atoms): 12 s each on 8 vCPUs (AMD EPYC).", "r²SCAN+rVV10 relaxation of a clean slab (64 atoms): 989 s on 16 vCPUs (AMD EPYC).", "test of whether clusters break a slab's bonds, on the learned potential PET-MAD-S v1.6.0 (68 atoms): 124 s on 4 vCPUs (AMD EPYC).", "test of whether clusters break a slab's bonds, on the learned potential PET-OMat-S v1.0.0 (68 atoms): 88 s on 4 vCPUs (AMD EPYC).", "RPBE relaxation of a bulk metal in the DFT code, 2 runs (2 atoms): 8 to 9 s each on 8 vCPUs (AMD EPYC).", "RPBE relaxation of a clean slab, 2 runs (64 atoms): 16 to 204 s each on 16 vCPUs (AMD EPYC).", "PBEsol relaxation of a bulk metal in the DFT code, 2 runs (2 atoms): 8 to 9 s each on 8 vCPUs (AMD EPYC).", "PBEsol relaxation of a clean slab, 2 runs (64 atoms): 16 to 181 s each on 16 vCPUs (AMD EPYC).", "r²SCAN+rVV10 single point of a clean slab, with the search for lower states, in the DFT code (64 atoms): 909 s on 16 vCPUs (AMD EPYC).", "r²SCAN+rVV10 states of a free atom in the DFT code (1 atoms): 146 s on 8 vCPUs (AMD EPYC).", "RPBE single point of a clean slab, with the search for lower states, in the DFT code (64 atoms): 220 s on 16 vCPUs (AMD EPYC).", "RPBE states of a free atom in the DFT code (1 atoms): 65 s on 8 vCPUs (AMD EPYC).", "PBEsol single point of a clean slab, with the search for lower states, in the DFT code (64 atoms): 203 s on 16 vCPUs (AMD EPYC).", "PBEsol states of a free atom in the DFT code (1 atoms): 24 s on 8 vCPUs (AMD EPYC)."]}